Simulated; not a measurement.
{"material": "Pm-3m PrMg(110) on Fm-3m CdO(100)", "family": "metals on semiconductors and insulators", "design": {"substrate": "CdO", "film": "PrMg", "fit": 1}, "method": "One abrupt interface between two stoichiometric slabs in vacuum, at 0 K, with the film strained to the substrate. Indices are on the axes of each space group's standard setting. Each crystal was relaxed beforehand in r²SCAN+rVV10 in VASP. The learned potential PET-MAD ranked its faces and endings, and with D3 chose the arrangement, and but for magnetic metals and some other magnets set the film's thinning and inner displacements and each slab's far face, which DFT holds as they are. r²SCAN+rVV10 in our DFT code (PAW, 480 eV, dipole correction) relaxed up to 6 Å on each side of the interface, and the same atoms of each slab alone, for up to three pairs of endings. The values are those of the pair with the highest work of separation less the cost of its two cuts, which is the potential's less what the bare slabs gain in DFT. Band edges are those of the unstrained bulk crystals in HSE06, plus any spin–orbit shift from r²SCAN in VASP, lined up by the atoms' potentials in each slab's middle, and followed to the interface along any field there.", "check_against_measurements": {"summary": "The barriers were compared with published measurements on 249 pairs, whatever face was measured and with a pair's two barriers related by its measured gap, and were 0.45 eV off for electrons and 0.53 for holes (root mean square), with the largest misses on wide gaps. Their differences between two substrates under one metal beat predicting none, though for electrons only narrowly without the gaps of over 5 eV, but those between two metals on one substrate didn't: they were 0.44 eV off against 0.38, though 70% of those measured at 0.2 eV or more had the right sign. The works were compared with those of 62 pairs, mostly from liquid drops on ceramics or glass and then raised by 28% (the median by which the solid metals' calculated surface energies exceed their liquids' measured surface tensions), and were 0.76 J/m² too high on average, most of all on nitrides, SiC and diamond, and their differences were worse than predicting none (1.04 against 0.54 J/m²). The dipole is unchecked. Where two metals' barriers were calculated to differ by 0.65 eV or more, the measured difference was typically a third of that, so a ranking of metals is the calculation's, and may not hold in real contacts. The 25 electron barriers that were calculated at 0.6 eV or less, with 1.5 eV or more for holes, were 0.5 eV too low on average. About a fifth of the library was added after this comparison: most of its magnets, ordered alloys and semimetals, every crystal of over 24 atoms, and those with Pr, Nd or a noble gas. Eleven electron barriers with those metals, seven of them Cr's, were then 0.77 eV off, or 0.43 without Cr on BN, which was 2.2 eV too low. Three more were stopped unfinished.", "properties": {"electron barrier": {"bar": "missed, with an error in a change of substrate of 0.63 eV, against a bar of 0.40 and 1.31 for predicting no change", "least_change_taken_as_resolved": "0.65 eV"}, "hole barrier": {"bar": "missed, with an error in a change of substrate of 0.80 eV, against a bar of 0.40 and 1.71 for predicting no change", "least_change_taken_as_resolved": "0.8 eV"}}, "failed": {"a barrier's change between two metals on one substrate": "an error of 0.44 eV, against a bar of 0.40 and 0.38 for predicting no change", "work of separation": "an error in a change of 1.04 J/m², against a bar of 0.45 and 0.54 for predicting no change"}}, "known_limit": "Against measurements of liquid metals on crystals with a gap, this method's works of separation did worse than predicting no change. They are those of ideal, clean faces, and can be many times the measured ones, above all on diamond, SiC and nitrides. Our DFT code often warns that a k-mesh, which is shifted off Γ, lacks the crystal's symmetry. For 107 bulk crystals with that warning, the HSE06 gaps were within 0.1 eV of VASP's. Its effect on the slabs is untested.", "warnings": ["The 4f electrons of Pr are held in the core, as for a trivalent atom, by pslibrary's PAW files with an added f projector that was set by agreement with VASP.", "Nothing tests how far the two crystals would react in time, or whether this interface could be grown. Other faces, endings or oxygen contents can give very different values."], "caution": "Some of these results are doubtful; see the notes after them.", "substrate": {"formula": "CdO", "space_group": "Fm-3m", "lattice_lengths_A": [4.706, 4.706, 4.706], "face": "(100)", "cells_in_the_ending": 1, "outer_planes_before_relaxing": "CdO, CdO at 2.4 Å", "on_the_relaxed_bare_face": "each element's outermost atom lies at a depth of 0.0 Å for O and 0.0 Å for Cd", "hse06_gap_eV": 0.88, "r2scan_rvv10_gap_without_spin_orbit_coupling_eV": 0.06, "spin_orbit_coupling_included": true, "bare_ionisation_energy_eV": 5.72, "bare_electron_affinity_eV": 4.84}, "film": {"formula": "PrMg", "space_group": "Pm-3m", "lattice_lengths_A": [3.909, 3.909, 3.909], "face": "(110)", "cells_in_the_ending": 1, "outer_planes_before_relaxing": "PrMg, PrMg at 2.8 Å", "on_the_relaxed_bare_face": "each element's outermost atom lies at a depth of 0.0 Å for Mg and 0.1 Å for Pr", "note": "The lattice lengths are the unstrained crystal's, and the bare levels the strained film's.", "bare_work_function_eV": 3.43}, "fit": "3 cells of PrMg(110) on 6 of CdO(100), with [1-11] along [011], in 66.4 Å² and 150 atoms; the film is strained by +4.2% and −1.7% in the plane and −1.2% along its normal", "values": {"electron_barrier_eV": -1.3, "hole_barrier_eV": 2.18, "work_of_separation_J_per_m2": 2.92, "shortest_distance_across_A": 1.99, "interface_dipole_eV": -0.1}, "standard_errors": {"electron_barrier_eV": 1.3, "hole_barrier_eV": 1.3, "interface_dipole_eV": 1.3}, "definitions": {"electron_barrier_eV": "The substrate's conduction edge less the Fermi level.", "hole_barrier_eV": "The Fermi level less the substrate's valence edge.", "work_of_separation_J_per_m2": "The energy to part the interface into two relaxed slabs, with the film still strained.", "shortest_distance_across_A": "The shortest distance between an atom of the substrate and one of the film.", "interface_dipole_eV": "How far joining raises the film's levels against the substrate's, from where a common vacuum level puts them.", "standard_errors": "Rough allowances for tied endings, a field in a slab, charge in r²SCAN's bands or a semimetal's gap on the k-mesh. They aren't statistical, and leave out the method's own error."}, "search": ["the learned potential PET-MAD, with D3's dispersion, relaxed 32 placings, and has a work of separation of 3.04 J/m² for this one", "CdO ends, before relaxing and in one cell of its face, in CdO, CdO at 2.4 Å", "PrMg ends, before relaxing and in one cell of its face, in PrMg, PrMg at 2.8 Å", "the potential has no spin, and was given La in place of Pr"], "other_endings": [], "bonding": "shortest distance across 1.99 Å (Mg–O, the film's atom first); contacts within 1.17 times their covalent radii and 0.7 Å of both atoms' shortest: Mg–O 4.5 per nm² at 1.99–2.02 Å, Pr–O 10.5 per nm² at 2.23–2.44 Å", "structure": {"cell_A": [[6.655, 0.0, 0.0], [0.0, 9.982, 0.0], [0.0, 0.0, 48.0]], "symbols": "Cd O Cd O Cd O Cd O Cd O Cd O Cd O Cd O Cd O Cd O Cd O Cd O Cd O Cd O Cd O Cd O Cd O Cd O Cd O Cd O Cd O Cd O Cd O Cd O Cd O Cd O Cd O Cd O Cd O Cd O Cd O Cd O Cd O Cd O Cd O Cd O Cd O Cd O Cd O Cd O Cd O Cd O Cd O Cd O Cd O Cd O Cd O Cd O Cd O Cd O Cd O Cd O Cd O Cd O Cd O Cd O Cd O Cd O Cd O Cd O Pr Mg Pr Mg Pr Mg Pr Mg Pr Mg Pr Mg Pr Mg Pr Mg Pr Mg Pr Mg Pr Mg Pr Mg Pr Mg Pr Mg Pr Mg", "substrate_atoms": 120, "positions_from_the_learned_potential_A": [[1.66, 1.66, 6.59], [6.65, 9.98, 6.59], [6.65, 9.98, 8.92], [1.66, 1.66, 8.93], [1.66, 1.66, 11.26], [0.0, 0.0, 11.26], [0.0, 0.0, 13.61], [1.66, 1.66, 13.61], [1.66, 1.66, 15.96], [0.0, 0.0, 15.96], [0.0, 0.0, 18.32], [1.66, 1.66, 18.32], [1.66, 1.66, 20.67], [0.0, 0.0, 20.67], [0.0, 0.0, 23.02], [1.66, 1.66, 23.02], [1.67, 1.66, 25.31], [0.06, 0.01, 25.53], [0.09, 9.87, 27.82], [1.66, 1.65, 28.01], [1.66, 4.99, 6.59], [6.65, 3.33, 6.59], [6.65, 3.33, 8.92], [1.66, 4.99, 8.93], [1.66, 4.99, 11.26], [0.0, 3.33, 11.26], [0.0, 3.33, 13.61], [1.66, 4.99, 13.61], [1.66, 4.99, 15.96], [0.0, 3.33, 15.96], [0.0, 3.33, 18.32], [1.66, 4.99, 18.32], [1.66, 4.99, 20.67], [0.0, 3.33, 20.67], [0.0, 3.33, 23.02], [1.66, 4.99, 23.02], [1.62, 5.02, 25.36], [6.61, 3.35, 25.39], [6.61, 3.23, 27.59], [1.08, 5.16, 27.86], [1.66, 8.32, 6.59], [6.65, 6.65, 6.59], [6.65, 6.65, 8.92], [1.66, 8.32, 8.93], [1.66, 8.32, 11.26], [0.0, 6.65, 11.26], [0.0, 6.65, 13.61], [1.66, 8.32, 13.61], [1.66, 8.32, 15.96], [0.0, 6.65, 15.96], [0.0, 6.65, 18.32], [1.66, 8.32, 18.32], [1.66, 8.32, 20.67], [0.0, 6.65, 20.67], [0.0, 6.65, 23.02], [1.66, 8.32, 23.02], [1.71, 8.29, 25.36], [6.64, 6.69, 25.42], [6.41, 6.98, 27.69], [2.23, 8.16, 27.84], [4.99, 1.66, 6.59], [3.33, 9.98, 6.59], [3.32, 9.98, 8.92], [4.99, 1.66, 8.93], [4.99, 1.66, 11.26], [3.33, 0.0, 11.26], [3.33, 0.0, 13.61], [4.99, 1.66, 13.61], [4.99, 1.66, 15.96], [3.33, 0.0, 15.96], [3.33, 0.0, 18.32], [4.99, 1.66, 18.32], [4.99, 1.66, 20.67], [3.33, 0.0, 20.67], [3.33, 0.0, 23.02], [4.99, 1.66, 23.02], [4.99, 1.66, 25.32], [3.38, 9.97, 25.39], [3.4, 0.09, 27.59], [4.99, 1.67, 27.82], [4.99, 4.99, 6.59], [3.33, 3.33, 6.59], [3.32, 3.33, 8.92], [4.99, 4.99, 8.93], [4.99, 4.99, 11.26], [3.33, 3.33, 11.26], [3.33, 3.33, 13.61], [4.99, 4.99, 13.61], [4.99, 4.99, 15.96], [3.33, 3.33, 15.96], [3.33, 3.33, 18.32], [4.99, 4.99, 18.32], [4.99, 4.99, 20.67], [3.33, 3.33, 20.67], [3.33, 3.33, 23.02], [4.99, 4.99, 23.02], [4.97, 4.98, 25.3], [3.26, 3.32, 25.54], [3.25, 3.43, 27.82], [5.78, 3.8, 29.75], [4.99, 8.32, 6.59], [3.33, 6.65, 6.59], [3.32, 6.65, 8.92], [4.99, 8.32, 8.93], [4.99, 8.32, 11.26], [3.33, 6.65, 11.26], [3.33, 6.65, 13.61], [4.99, 8.32, 13.61], [4.99, 8.32, 15.96], [3.33, 6.65, 15.96], [3.33, 6.65, 18.32], [4.99, 8.32, 18.32], [4.99, 8.32, 20.67], [3.33, 6.65, 20.67], [3.33, 6.65, 23.02], [4.99, 8.32, 23.02], [5.02, 8.33, 25.3], [3.34, 6.62, 25.42], [3.55, 6.34, 27.68], [4.19, 9.52, 29.75], [4.91, 1.71, 41.41], [1.58, 1.71, 41.41], [0.47, 0.05, 38.72], [6.01, 3.38, 38.73], [4.9, 1.71, 35.94], [1.57, 1.71, 35.94], [0.6, 0.05, 33.15], [6.07, 3.38, 33.2], [4.99, 1.67, 30.23], [1.66, 1.65, 30.04], [0.47, 5.03, 41.41], [3.8, 5.03, 41.41], [2.68, 3.37, 38.72], [1.58, 6.7, 38.73], [0.46, 5.04, 35.94], [3.79, 5.04, 35.94], [2.72, 3.3, 33.16], [1.68, 6.66, 33.19], [0.92, 5.0, 30.13], [4.26, 5.04, 30.24], [2.69, 8.36, 41.41], [6.02, 8.36, 41.41], [4.9, 6.7, 38.72], [3.8, 0.05, 38.73], [2.68, 8.37, 35.94], [6.01, 8.37, 35.94], [5.01, 6.66, 33.26], [3.91, 9.92, 33.19], [2.41, 8.28, 30.11], [5.72, 8.28, 30.25]], "relaxed_positions_A": [[1.66, 1.66, 6.59], [6.65, 9.98, 6.59], [6.65, 9.98, 8.92], [1.66, 1.66, 8.93], [1.66, 1.66, 11.26], [0.0, 0.0, 11.26], [0.0, 0.0, 13.61], [1.66, 1.66, 13.61], [1.66, 1.66, 15.96], [0.0, 0.0, 15.96], [0.0, 0.0, 18.32], [1.66, 1.66, 18.32], [1.66, 1.66, 20.67], [0.0, 0.0, 20.67], [0.0, 0.0, 23.02], [1.66, 1.66, 23.02], [1.66, 1.66, 25.31], [0.07, 0.02, 25.53], [0.04, 9.85, 27.86], [1.67, 1.66, 28.14], [1.66, 4.99, 6.59], [6.65, 3.33, 6.59], [6.65, 3.33, 8.92], [1.66, 4.99, 8.93], [1.66, 4.99, 11.26], [0.0, 3.33, 11.26], [0.0, 3.33, 13.61], [1.66, 4.99, 13.61], [1.66, 4.99, 15.96], [0.0, 3.33, 15.96], [0.0, 3.33, 18.32], [1.66, 4.99, 18.32], [1.66, 4.99, 20.67], [0.0, 3.33, 20.67], [0.0, 3.33, 23.02], [1.66, 4.99, 23.02], [1.63, 5.02, 25.38], [6.61, 3.34, 25.37], [6.64, 3.2, 27.58], [1.15, 5.13, 27.78], [1.66, 8.32, 6.59], [6.65, 6.65, 6.59], [6.65, 6.65, 8.92], [1.66, 8.32, 8.93], [1.66, 8.32, 11.26], [0.0, 6.65, 11.26], [0.0, 6.65, 13.61], [1.66, 8.32, 13.61], [1.66, 8.32, 15.96], [0.0, 6.65, 15.96], [0.0, 6.65, 18.32], [1.66, 8.32, 18.32], [1.66, 8.32, 20.67], [0.0, 6.65, 20.67], [0.0, 6.65, 23.02], [1.66, 8.32, 23.02], [1.7, 8.29, 25.38], [6.64, 6.67, 25.39], [6.45, 6.95, 27.71], [2.18, 8.18, 27.78], [4.99, 1.66, 6.59], [3.33, 9.98, 6.59], [3.32, 9.98, 8.92], [4.99, 1.66, 8.93], [4.99, 1.66, 11.26], [3.33, 0.0, 11.26], [3.33, 0.0, 13.61], [4.99, 1.66, 13.61], [4.99, 1.66, 15.96], [3.33, 0.0, 15.96], [3.33, 0.0, 18.32], [4.99, 1.66, 18.32], [4.99, 1.66, 20.67], [3.33, 0.0, 20.67], [3.33, 0.0, 23.02], [4.99, 1.66, 23.02], [4.99, 1.66, 25.34], [3.37, 9.97, 25.37], [3.35, 0.13, 27.58], [4.99, 1.67, 27.79], [4.99, 4.99, 6.59], [3.33, 3.33, 6.59], [3.32, 3.33, 8.92], [4.99, 4.99, 8.93], [4.99, 4.99, 11.26], [3.33, 3.33, 11.26], [3.33, 3.33, 13.61], [4.99, 4.99, 13.61], [4.99, 4.99, 15.96], [3.33, 3.33, 15.96], [3.33, 3.33, 18.32], [4.99, 4.99, 18.32], [4.99, 4.99, 20.67], [3.33, 3.33, 20.67], [3.33, 3.33, 23.02], [4.99, 4.99, 23.02], [4.96, 4.99, 25.32], [3.25, 3.3, 25.53], [3.29, 3.45, 27.86], [5.8, 3.8, 29.63], [4.99, 8.32, 6.59], [3.33, 6.65, 6.59], [3.32, 6.65, 8.92], [4.99, 8.32, 8.93], [4.99, 8.32, 11.26], [3.33, 6.65, 11.26], [3.33, 6.65, 13.61], [4.99, 8.32, 13.61], [4.99, 8.32, 15.96], [3.33, 6.65, 15.96], [3.33, 6.65, 18.32], [4.99, 8.32, 18.32], [4.99, 8.32, 20.67], [3.33, 6.65, 20.67], [3.33, 6.65, 23.02], [4.99, 8.32, 23.02], [5.02, 8.32, 25.31], [3.34, 6.64, 25.39], [3.52, 6.35, 27.71], [4.18, 9.52, 29.63], [4.98, 1.67, 41.28], [1.66, 1.67, 41.27], [0.54, 0.01, 38.58], [6.09, 3.34, 38.59], [4.97, 1.68, 35.8], [1.64, 1.68, 35.8], [0.57, 0.1, 33.05], [6.12, 3.4, 33.06], [5.0, 1.67, 30.22], [1.67, 1.66, 30.16], [0.55, 5.0, 41.28], [3.88, 5.0, 41.27], [2.76, 3.34, 38.58], [1.65, 6.67, 38.59], [0.54, 5.01, 35.8], [3.86, 5.01, 35.8], [2.76, 3.23, 33.05], [1.66, 6.66, 33.11], [1.02, 4.93, 30.09], [4.38, 5.04, 30.24], [2.77, 8.33, 41.28], [6.1, 8.33, 41.27], [4.98, 6.67, 38.58], [3.87, 0.02, 38.59], [2.75, 8.34, 35.8], [6.08, 8.34, 35.8], [4.99, 6.65, 33.16], [3.87, 9.91, 33.06], [2.31, 8.38, 30.09], [5.6, 8.28, 30.25]], "largest_force_eV_per_A": 0.077}, "notes_on_the_results": {"warnings": ["r²SCAN all but closes CdO's gap, so its edges are less sure.", "The Fermi level has reached r²SCAN's own conduction band, whose carriers hold it back, so the barriers are less sure. The edges are read just behind the relaxed atoms.", "A negative barrier's size isn't reliable, since the edges were corrected after the charge had settled, and the k-mesh misses the band's extremum. It means that there is little or no barrier, and that the other is about the gap.", "The joined cell has rearranged, moving an atom of O in CdO by 2.4 Å, and another search could end elsewhere.", "The crystals have begun to react or mix, and the values include that. These atoms have lost at least half of their shortest bonds to their own crystal, and are bonded to the other: 2 O of CdO (from Cd to Mg)."]}, "run_times": ["structure search with the learned potential PET-MAD and D3 (150 atoms): 420 s on 16 vCPUs (AMD EPYC).", "r²SCAN+rVV10 potentials and edges of a bulk crystal in our DFT code (2 atoms): 6 s on 16 vCPUs (AMD EPYC).", "HSE06 band edges of a bulk crystal in our DFT code (2 atoms): 5 s on 16 vCPUs (AMD EPYC).", "r²SCAN+rVV10 relaxation of a slab in our DFT code, 2 runs (120 to 150 atoms): 225 to 810 s each on 16 vCPUs (AMD EPYC).", "r²SCAN+rVV10 single point of a slab in our DFT code (150 atoms): 453 s on 60 vCPUs (Intel Xeon).", "r²SCAN+rVV10 single point of a slab in our DFT code (120 atoms): 239 s on 16 vCPUs (AMD EPYC).", "r²SCAN+rVV10 relaxation of a slab in our DFT code (30 atoms): 145 s on 16 vCPUs (AMD EPYC).", "r²SCAN+rVV10 single point of a slab in our DFT code (30 atoms): 98 s on 16 vCPUs (AMD EPYC)."]}